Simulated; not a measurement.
{"series": "On bare wurtzite ZnO(10-10), one Zn atom takes 2 Cl and then one THF after another", "what_changes": "their number", "about": "These values are gathered from the members' own records, and the series may have further members that aren't given here. A pair of members is compared in the methods that have both. The methods disagree on it if two put it in opposite orders, each by more than any stated margin, and it's otherwise too close to tell if one is within that margin. Signs are counted likewise. A percentage is null where the mean size is within the margin. Agreement between methods doesn't show that they're right.", "quantities": [{"quantity": "the energy to take up the last ligand, in eV", "methods_and_checks": ["A model of a step in thermal atomic layer etching. Materials and reagents are varied systematically, so this pair needn't be a known or workable etch. Each value is the energy of its equation's right side less the left, so a large positive one is a very unfavourable step. What isn't in square brackets is a gas. Each gas is the one written molecule, though some would condense or form dimers, as those of Al and Ga do strongly. Plane-wave PAW DFT, with no zero-point terms. Learned potentials proposed the structures, r²SCAN+rVV10 converged them, and any other method is a single point on those. RPBE has no dispersion term, so can put a state that dispersion binds, as it does a large adsorbed molecule, far too high. This sort of step hasn't been checked against measurements on surfaces. With two or more ligands on the atom, one search alone can miss a far lower form. "], "members": [{"member": "1", "note": "[Zn with 2 Cl, 2 H] + THF → [Zn with 2 Cl and 1 THF, 2 H]. With 2 Cl, a ligand is mainly bonded to a neighbouring Zn atom. With 2 Cl and 1 THF, the Zn atom has moved 5.6 Å from its site, and is already partly removed. THF is tetrahydrofuran. By a learned potential, the surface with 2 Cl and 1 THF on its Zn atom and 2 H on its O atoms is metastable by about 0.5 eV.", "r²SCAN+rVV10": -1.01, "HSE06-D3(BJ)": -0.93, "rev-vdW-DF2": -0.87, "RPBE": -0.13, "ωB97M-V": -1.02}, {"member": "2", "note": "[Zn with 2 Cl and 1 THF, 2 H] + THF → [Zn with 2 Cl and 2 THF, 2 H]. With 2 Cl and 1 THF, the Zn atom has moved 5.6 Å from its site, and is already partly removed. With 2 Cl and 2 THF, the Zn atom has moved 7.2 Å from its site, and is already partly removed. THF is tetrahydrofuran. By a learned potential, the surface with 2 Cl and 1 THF on its Zn atom and 2 H on its O atoms is metastable by about 0.5 eV.", "r²SCAN+rVV10": -0.75, "HSE06-D3(BJ)": -0.73, "rev-vdW-DF2": -0.63, "RPBE": 0.22, "ωB97M-V": -0.76}], "agreement": {"margin": 0.03, "all methods but RPBE": {"on_each_member's_sign": {"agree": 2, "disagree": 0}, "on_each_pair's_order": {"agree": 1, "disagree": 0}}, "all methods": {"on_each_member's_sign": {"agree": 1, "disagree": 1}, "on_each_pair's_order": {"agree": 1, "disagree": 0}}, "HSE06-D3(BJ) against r²SCAN+rVV10": {"on_each_member's_sign": {"agree": 2, "disagree": 0}, "on_each_pair's_order": {"agree": 1, "disagree": 0}, "mean_difference": 0.05, "mean_absolute_difference_as_percent_of_the_mean_size": 5.7, "mean_absolute_difference_in_changes_between_members_as_percent_of_their_mean_size": 23.1}, "rev-vdW-DF2 against r²SCAN+rVV10": {"on_each_member's_sign": {"agree": 2, "disagree": 0}, "on_each_pair's_order": {"agree": 1, "disagree": 0}, "mean_difference": 0.13, "mean_absolute_difference_as_percent_of_the_mean_size": 14.8, "mean_absolute_difference_in_changes_between_members_as_percent_of_their_mean_size": 7.7}, "ωB97M-V against r²SCAN+rVV10": {"on_each_member's_sign": {"agree": 2, "disagree": 0}, "on_each_pair's_order": {"agree": 1, "disagree": 0}, "mean_difference": -0.01, "mean_absolute_difference_as_percent_of_the_mean_size": 1.1, "mean_absolute_difference_in_changes_between_members_as_percent_of_their_mean_size": 0.0}, "RPBE against r²SCAN+rVV10": {"on_each_member's_sign": {"agree": 1, "disagree": 1}, "on_each_pair's_order": {"agree": 1, "disagree": 0}, "mean_difference": 0.925, "mean_absolute_difference_as_percent_of_the_mean_size": 105.1, "mean_absolute_difference_in_changes_between_members_as_percent_of_their_mean_size": 34.6}}}, {"quantity": "the energy for the atom to leave with its ligands, in eV", "methods_and_checks": ["A model of a step in thermal atomic layer etching. Materials and reagents are varied systematically, so this pair needn't be a known or workable etch. Each value is the energy of its equation's right side less the left, so a large positive one is a very unfavourable step. What isn't in square brackets is a gas. Each gas is the one written molecule, though some would condense or form dimers, as those of Al and Ga do strongly. Plane-wave PAW DFT, with no zero-point terms. Learned potentials proposed the structures, r²SCAN+rVV10 converged them, and any other method is a single point on those. RPBE has no dispersion term, so can put a state that dispersion binds, as it does a large adsorbed molecule, far too high. This sort of step hasn't been checked against measurements on surfaces. With two or more ligands on the atom, one search alone can miss a far lower form. "], "members": [{"member": "1", "note": "[Zn with 2 Cl and 1 THF, 2 H] → [vacancy, 2 H] + ZnCl₂(THF). With 2 Cl and 1 THF, the Zn atom has moved 5.6 Å from its site, and is already partly removed. By a learned potential, the surface with 2 Cl and 1 THF on its Zn atom and 2 H on its O atoms is metastable by about 0.5 eV.", "r²SCAN+rVV10": 3.28, "HSE06-D3(BJ)": 3.24, "rev-vdW-DF2": 2.72, "RPBE": 1.22, "ωB97M-V": 3.27}, {"member": "2", "note": "[Zn with 2 Cl and 2 THF, 2 H] → [vacancy, 2 H] + ZnCl₂(THF)₂. With 2 Cl and 2 THF, the Zn atom has moved 7.2 Å from its site, and is already partly removed. By a learned potential, the surface with 2 Cl and 2 THF on its Zn atom and 2 H on its O atoms is metastable by about 0.4 eV.", "r²SCAN+rVV10": 3.16, "HSE06-D3(BJ)": 3.25, "rev-vdW-DF2": 2.66, "RPBE": 0.83, "ωB97M-V": 3.2}], "agreement": {"margin": 0.03, "all methods but RPBE": {"on_each_member's_sign": {"agree": 2, "disagree": 0}, "on_each_pair's_order": {"agree": 0, "disagree": 0, "too_close_to_tell": 1}}, "all methods": {"on_each_member's_sign": {"agree": 2, "disagree": 0}, "on_each_pair's_order": {"agree": 0, "disagree": 0, "too_close_to_tell": 1}}, "HSE06-D3(BJ) against r²SCAN+rVV10": {"on_each_member's_sign": {"agree": 2, "disagree": 0}, "on_each_pair's_order": {"agree": 0, "disagree": 0, "too_close_to_tell": 1}, "mean_difference": 0.025, "mean_absolute_difference_as_percent_of_the_mean_size": 2.0, "mean_absolute_difference_in_changes_between_members_as_percent_of_their_mean_size": 108.3}, "rev-vdW-DF2 against r²SCAN+rVV10": {"on_each_member's_sign": {"agree": 2, "disagree": 0}, "on_each_pair's_order": {"agree": 1, "disagree": 0}, "mean_difference": -0.53, "mean_absolute_difference_as_percent_of_the_mean_size": 16.5, "mean_absolute_difference_in_changes_between_members_as_percent_of_their_mean_size": 50.0}, "ωB97M-V against r²SCAN+rVV10": {"on_each_member's_sign": {"agree": 2, "disagree": 0}, "on_each_pair's_order": {"agree": 1, "disagree": 0}, "mean_difference": 0.015, "mean_absolute_difference_as_percent_of_the_mean_size": 0.8, "mean_absolute_difference_in_changes_between_members_as_percent_of_their_mean_size": 41.7}, "RPBE against r²SCAN+rVV10": {"on_each_member's_sign": {"agree": 2, "disagree": 0}, "on_each_pair's_order": {"agree": 1, "disagree": 0}, "mean_difference": -2.19, "mean_absolute_difference_as_percent_of_the_mean_size": 68.2, "mean_absolute_difference_in_changes_between_members_as_percent_of_their_mean_size": 225.0}}}, {"quantity": "the energy of the whole removal from this site, in eV", "methods_and_checks": ["A model of a step in thermal atomic layer etching. Materials and reagents are varied systematically, so this pair needn't be a known or workable etch. Each value is the energy of its equation's right side less the left, so a large positive one is a very unfavourable step. What isn't in square brackets is a gas. Each gas is the one written molecule, though some would condense or form dimers, as those of Al and Ga do strongly. Plane-wave PAW DFT, with no zero-point terms. Learned potentials proposed the structures, r²SCAN+rVV10 converged them, and any other method is a single point on those. RPBE has no dispersion term, so can put a state that dispersion binds, as it does a large adsorbed molecule, far too high. This sort of step hasn't been checked against measurements on surfaces. With two or more ligands on the atom, one search alone can miss a far lower form. "], "members": [{"member": "1", "note": "[surface] + 2 HCl + THF → [vacancy, 2 H] + ZnCl₂(THF).", "r²SCAN+rVV10": -1.97, "HSE06-D3(BJ)": -1.96, "rev-vdW-DF2": -1.92, "RPBE": -1.97, "ωB97M-V": -2.06}, {"member": "2", "note": "[surface] + 2 HCl + 2 THF → [vacancy, 2 H] + ZnCl₂(THF)₂.", "r²SCAN+rVV10": -2.83, "HSE06-D3(BJ)": -2.68, "rev-vdW-DF2": -2.61, "RPBE": -2.14, "ωB97M-V": -2.89}], "agreement": {"margin": 0.03, "all methods but RPBE": {"on_each_member's_sign": {"agree": 2, "disagree": 0}, "on_each_pair's_order": {"agree": 1, "disagree": 0}}, "all methods": {"on_each_member's_sign": {"agree": 2, "disagree": 0}, "on_each_pair's_order": {"agree": 1, "disagree": 0}}, "HSE06-D3(BJ) against r²SCAN+rVV10": {"on_each_member's_sign": {"agree": 2, "disagree": 0}, "on_each_pair's_order": {"agree": 1, "disagree": 0}, "mean_difference": 0.08, "mean_absolute_difference_as_percent_of_the_mean_size": 3.3, "mean_absolute_difference_in_changes_between_members_as_percent_of_their_mean_size": 16.3}, "rev-vdW-DF2 against r²SCAN+rVV10": {"on_each_member's_sign": {"agree": 2, "disagree": 0}, "on_each_pair's_order": {"agree": 1, "disagree": 0}, "mean_difference": 0.135, "mean_absolute_difference_as_percent_of_the_mean_size": 5.6, "mean_absolute_difference_in_changes_between_members_as_percent_of_their_mean_size": 19.8}, "ωB97M-V against r²SCAN+rVV10": {"on_each_member's_sign": {"agree": 2, "disagree": 0}, "on_each_pair's_order": {"agree": 1, "disagree": 0}, "mean_difference": -0.075, "mean_absolute_difference_as_percent_of_the_mean_size": 3.1, "mean_absolute_difference_in_changes_between_members_as_percent_of_their_mean_size": 3.5}, "RPBE against r²SCAN+rVV10": {"on_each_member's_sign": {"agree": 2, "disagree": 0}, "on_each_pair's_order": {"agree": 1, "disagree": 0}, "mean_difference": 0.345, "mean_absolute_difference_as_percent_of_the_mean_size": 14.4, "mean_absolute_difference_in_changes_between_members_as_percent_of_their_mean_size": 80.2}}}, {"quantity": "the energy of the whole removal from the bulk crystal, in eV", "methods_and_checks": ["A model of a step in thermal atomic layer etching. Materials and reagents are varied systematically, so this pair needn't be a known or workable etch. Each value is the energy of its equation's right side less the left, so a large positive one is a very unfavourable step. What isn't in square brackets is a gas. Each gas is the one written molecule, though some would condense or form dimers, as those of Al and Ga do strongly. Plane-wave PAW DFT, with no zero-point terms. Learned potentials proposed the structures, r²SCAN+rVV10 converged them, and any other method is a single point on those. RPBE has no dispersion term, so can put a state that dispersion binds, as it does a large adsorbed molecule, far too high. This sort of step hasn't been checked against measurements on surfaces. With two or more ligands on the atom, one search alone can miss a far lower form. "], "members": [{"member": "1", "note": "[Zn's share of the crystal] + 2 HCl + THF → ZnCl₂(THF) + H₂O.", "r²SCAN+rVV10": -0.73, "HSE06-D3(BJ)": -0.8, "rev-vdW-DF2": -0.82, "RPBE": -1.21, "ωB97M-V": -0.8}, {"member": "2", "note": "[Zn's share of the crystal] + 2 HCl + 2 THF → ZnCl₂(THF)₂ + H₂O.", "r²SCAN+rVV10": -1.59, "HSE06-D3(BJ)": -1.52, "rev-vdW-DF2": -1.51, "RPBE": -1.38, "ωB97M-V": -1.63}], "agreement": {"margin": 0.03, "all methods but RPBE": {"on_each_member's_sign": {"agree": 2, "disagree": 0}, "on_each_pair's_order": {"agree": 1, "disagree": 0}}, "all methods": {"on_each_member's_sign": {"agree": 2, "disagree": 0}, "on_each_pair's_order": {"agree": 1, "disagree": 0}}, "HSE06-D3(BJ) against r²SCAN+rVV10": {"on_each_member's_sign": {"agree": 2, "disagree": 0}, "on_each_pair's_order": {"agree": 1, "disagree": 0}, "mean_difference": 0.0, "mean_absolute_difference_as_percent_of_the_mean_size": 6.0, "mean_absolute_difference_in_changes_between_members_as_percent_of_their_mean_size": 16.3}, "rev-vdW-DF2 against r²SCAN+rVV10": {"on_each_member's_sign": {"agree": 2, "disagree": 0}, "on_each_pair's_order": {"agree": 1, "disagree": 0}, "mean_difference": -0.005, "mean_absolute_difference_as_percent_of_the_mean_size": 7.3, "mean_absolute_difference_in_changes_between_members_as_percent_of_their_mean_size": 19.8}, "ωB97M-V against r²SCAN+rVV10": {"on_each_member's_sign": {"agree": 2, "disagree": 0}, "on_each_pair's_order": {"agree": 1, "disagree": 0}, "mean_difference": -0.055, "mean_absolute_difference_as_percent_of_the_mean_size": 4.7, "mean_absolute_difference_in_changes_between_members_as_percent_of_their_mean_size": 3.5}, "RPBE against r²SCAN+rVV10": {"on_each_member's_sign": {"agree": 2, "disagree": 0}, "on_each_pair's_order": {"agree": 1, "disagree": 0}, "mean_difference": -0.135, "mean_absolute_difference_as_percent_of_the_mean_size": 29.7, "mean_absolute_difference_in_changes_between_members_as_percent_of_their_mean_size": 80.2}}}]}